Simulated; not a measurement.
{"film": "amorphous In–Ga–Zn oxide (In:Ga:Zn = 1:4:1)", "defect": "one Cl in place of an O", "series": "Cl atoms in place of O in amorphous In–Ga–Zn oxide (In:Ga:Zn = 1:4:1), from site to site", "method": "Plane-wave PAW DFT in our DFT code, at the one k-point (¼, ¼, ¼) and at the film's own fixed lattice. r²SCAN found the structures, with the middle of a smooth cutoff at 330 eV in the searches and then at 540 eV. HSE06, DD-PBE0 and HISS are single points at those structures, at 510 eV. DD-PBE0 has 1/ε∞ = 0.294 of exact exchange, by the film's calculated ε∞, and HISS is a double range-separated hybrid. An even number of electrons was relaxed without spin, and then tested for a lower magnetic state in r²SCAN, but not in the hybrids. \"HSE06, relaxed\" is no single point, but has each structure converged again in HSE06. At each charge DFT relaxed starting structures about the site. Where a first round of those gave a form of the wanted sort, with an even number of electrons, a learned potential proposed more. The lowest form of that sort was taken, which needn't be the lowest in the cell. Where hops were searched, it then settled, step by step, into any lower minimum that it reaches with its charge kept, either over less than 0.2 eV or, if that minimum is no hop away, by a way no higher than its lowest hop. The film wasn't annealed about it. At +1 it's the ion Cl⁻ at the chosen O's site, or within 2.5 Å of it. At −1, r²SCAN searched for a form that traps two further electrons on metals, of which one lies within 4.2 Å of that site or of the ion. Where there is none, or the level (+1/−1) lies over the conduction edge, it's a shallow donor as far as this search shows, and any such trap is at most metastable. Its starts had the ion at or beside its site, so that form and level are for an ion that has had no time to diffuse away. Parting into a neutral vacancy and a distant ion is often lower, and is estimated apart, where both were calculated. That adds the vacancy's formation energy to that of the added ion that is its cell's lowest in r²SCAN, with no interaction or barrier. Charge 0 wasn't searched, since all three traps of one electron that we tested gave it to the band in a larger cell. A hop moves the defect by over 1.5 Å, or changes which anions are bonded to each other. It keeps its charge all the way, and in r²SCAN has a barrier back of at least 0.15 eV. Ways on which the charge leaves for a band weren't aimed at, and don't count. A move of under 2.5 Å counts only if the ion both loses a metal and gains one. Changing places with an O was hardly searched. A hop may only cross the void that it's in, and leaving that can take several times as much, so the lowest doesn't show how mobile it is. Its hops were aimed at places between the film's atoms. Most leave its own site vacant, though an O may move in. Those by way of a second vacancy, which may be far lower, weren't searched. A hop's barrier is r²SCAN's highest saddle over the start, with no zero-point energy or correction for images. Where it has several, those within 0.1 eV of that one were tested too, and some lower ones, as where its prefactor is large. Its rate adds the waiting time over any of them that lengthens the wait by a quarter or more in some method. An untested one may still be the slowest. A rate is along that one way, and counts no time in any minimum but the start. A hop's end may fall further. A single hop may be undone, so these aren't the activation energies of diffusion. Climbing-image nudged elastic bands (NEBs) ran towards the likeliest neighbouring minima. A saddle was sought at each hump, and any that converged was relaxed down both sides, until saddles, or NEBs with no hump, joined the two ends, or a few rounds had run. The lowest hops found are given, with each sort of end in turn. Rates are from harmonic transition-state theory with quantum modes and no thermal expansion, times Skodje and Truhlar's tunnelling factor for a parabolic barrier. A prefactor is one saddle's rate divided by exp(−barrier/kT), so it includes the zero-point energy, which the barrier leaves out. Every method's rate has r²SCAN's prefactor, in which any other mode within 15 cm⁻¹ of zero counts as 15. The modes are the whole cell's, at the lower cutoff. Structures and charges are r²SCAN's. A way that was still unjoined after a few rounds of NEBs was dropped, unless those put it under every joined hop, in which case more were run. In, Ga and Zn count as bonded to O, F or N within 2.65, 2.35 and 2.5 Å, and to Cl within 0.35 more. Two anions are bonded within 2.1 Å, or 2.3 with Cl. A metal's count of O leaves out an added O₂. Its bond to O is broken or made if it passes that length by 0.15 Å on both sides.", "film's_making": "The film is modelled by 8 cubic, periodic and stoichiometric cells of 174 atoms, with no surface and no hydrogen of their own. A learned potential cooled each from a melt, at 10 K/ps from 1,900 to 700 K, at no pressure. r²SCAN relaxed the cells to zero pressure, though a cube keeps a shear stress of about 1 GPa, and aged them: it put a vacancy (neutral, and +2) or a proton at each O, or a hydride beside each metal atom, relaxed, undid that and relaxed again, and kept any form that was over 0.04 eV lower with no O–O or metal–metal bond. A wider search can still find lower ones. A sputtered or ALD film isn't made so, and its structure may differ.", "known_errors": "At 14 sites of seven such defects in two compositions, r²SCAN's search was repeated with about twice the starts and paths. Two, of F and Cl in an O's place, found lower starts and hadn't ended. Of the others' 14 lowest barriers, eight stayed within 0.05 eV, and six fell, by 3 to 23%, so a lower hop is often missed. Converged again in cells four times as large, in r²SCAN at the lower cutoff, 13 barriers moved by 0.06 eV (root mean square; 4% of their mean), and one of them by about 20%. Another, which moves 26 atoms, didn't converge there. At the same structures, 94 r²SCAN barriers, none of them O₂'s, differed in VASP by 0.05 eV (root mean square; 4% of their mean), and the oxide ion's by 9%. Against the RPA at the same structures, 131 barriers of F, Cl, N₂ and the oxide ion differed by 8% in r²SCAN, 4% in HSE06, 5% in DD-PBE0 and 14% in HISS (root mean squares, over their mean of 1.3 eV). These defects' prefactors weren't tested, and nor was the harmonic approximation.", "lab_check": "We know of no measured barrier or rate that is surely this defect's, so these values are unchecked.", "cell": {"atoms": "In12 Ga48 Zn12 O102", "side_Å": 12.87, "film's_density_g/cm³": 5.53}, "site": "cell 4, site 108 (Ga3), an O that was chosen at random, apart from its cell's others", "charges": [{"charge": "+1", "start": {"it_is": "a chloride ion", "its_anions": [{"atom": "Cl", "its_metals_(and_how_many_O_each_has)": "Ga at 2.43 Å (4 O), Zn at 2.48 Å (4 O), Ga at 2.54 Å (4 O), Ga at 2.62 Å (4 O)", "Bader_charge_e": -0.68}]}, "search": "39 relaxations at neighbouring places, 36 NEBs and 38 saddles, some of which may be the same", "hops": [{"hop": "Cl moves to another place", "its_move_Å": 2.53, "its_metals": {"kept": "Zn", "lost": "Ga3", "gained": "Ga2Zn"}, "from_its_site_at_the_start_and_the_end_Å": [0.7, 2.9], "an_O_ends_within_1_Å_of_where_it_was": false, "saddles_on_the_way": 1, "film's_change": {"furthest_move": "Cl by 2.53 Å", "move_over_0.5_Å": "1 Cl"}, "saddle": {"its_unstable_mode_moves_most": "Cl", "its_anions": [{"atom": "Cl", "its_metals_(and_how_many_O_each_has)": "Zn at 2.25 Å (4 O), Ga at 2.26 Å (4 O), Ga at 2.56 Å (4 O), Ga at 2.61 Å (4 O)", "Bader_charge_e": -0.64}], "atoms_within_3.5_Å_of_the_moving_Cl_xyz": "Cl 0.00 0.00 0.00; Zn -1.23 1.89 -0.06; Ga 2.18 0.51 -0.27; Ga -1.79 -1.19 1.39; Ga 0.83 -2.47 -0.08; O 1.13 2.28 -0.65; O -2.47 0.51 0.80; O -1.02 -2.48 0.24; O 2.31 -1.38 0.37; O 0.95 -2.38 -1.99; O -0.60 -1.68 2.82; Zn -0.18 -1.25 -3.14; O 2.86 0.17 -1.89; O -0.04 0.70 -3.37; O 2.89 1.62 1.01; Ga 0.59 2.46 -2.40", "imaginary_wavenumber_cm⁻¹": 102}, "end": {"it_is": "a chloride ion", "its_anions": [{"atom": "Cl", "its_metals_(and_how_many_O_each_has)": "Ga at 2.36 Å (4 O), Zn at 2.38 Å (4 O), Zn at 2.58 Å (5 O), Ga at 2.62 Å (4 O)", "Bader_charge_e": -0.66}]}, "end_over_the_start_eV": {"r²SCAN": 0.85, "HSE06": 0.85, "DD-PBE0": 0.87, "HISS": 0.93, "HSE06, relaxed": 0.85}, "barrier_eV": {"r²SCAN": 1.12, "HSE06": 1.15, "DD-PBE0": 1.16, "HISS": 1.21, "HSE06, relaxed": 1.15}, "barrier's_range_across_methods": {"eV": 0.09, "percent_of_their_mean": 8}, "zero-point_change_eV": -0.02, "rates": {"100 °C": {"prefactor_THz": 26.0, "log10_of_the_rate_per_second": {"r²SCAN": -1.8, "HSE06": -2.1, "DD-PBE0": -2.3, "HISS": -3.0, "HSE06, relaxed": -2.1}, "range_in_decades": 1.2}, "250 °C": {"prefactor_THz": 25.0, "log10_of_the_rate_per_second": {"r²SCAN": 2.6, "HSE06": 2.3, "DD-PBE0": 2.2, "HISS": 1.7, "HSE06, relaxed": 2.4}, "range_in_decades": 0.9}, "400 °C": {"prefactor_THz": 25.0, "log10_of_the_rate_per_second": {"r²SCAN": 5.0, "HSE06": 4.8, "DD-PBE0": 4.7, "HISS": 4.3, "HSE06, relaxed": 4.8}, "range_in_decades": 0.7}}}], "barriers_of_the_other_hops_that_were_found,_in_r²SCAN_at_the_lower_cutoff_eV": [2.0, 2.07, 2.91], "notes": ["While its hops were searched, it settled 0.25 eV under the first search's lowest form, in r²SCAN, and they start from there.", "r²SCAN's search also met a minimum 0.10 eV under the start, with the defect 3.8 Å away and 5 of the atoms moved by over 0.5 Å."]}], "note_on_the_runs": "A run of rough relaxations has up to four, with the time of all and the steps of the longest.", "run_times": ["rough r²SCAN relaxations of a search, in our DFT code, 11 runs (174 atoms): 314 to 1,940 s each on 4 vCPUs (AMD EPYC, AMD EPYC 9755, Intel Xeon).", "rough r²SCAN bands, with their saddles and descents, in our DFT code, 36 runs (174 atoms): 368 to 4,470 s each on 4 vCPUs (AMD EPYC, AMD EPYC 9755, Intel Xeon).", "r²SCAN saddle search and single point, in our DFT code (174 atoms): 386 s on 8 vCPUs (AMD EPYC 9755).", "single points in HSE06, DD-PBE0, HISS, with the search for lower states, in our DFT code, 2 runs (174 atoms): 50 to 65 s each on one H100.", "HSE06 saddle search and single point, in our DFT code (174 atoms): 39 s on one H100.", "r²SCAN relaxation and single point, in our DFT code (174 atoms): 302 s on 8 vCPUs (AMD EPYC 9755).", "HSE06 relaxation and single point, in our DFT code (174 atoms): 24 s on one H100.", "the whole cell's rough r²SCAN force constants, by finite differences, in our DFT code, 2 runs (174 atoms): 184 to 205 s each on one H100."]}